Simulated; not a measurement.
{"material": "I4/mmm NbPd₃(112) on Pca2₁ HfO₂(210)", "family": "metals on semiconductors and insulators", "design": {"substrate": "HfO2 Pca2_1", "film": "NbPd3", "fit": 1}, "method": "One abrupt interface between two stoichiometric slabs in vacuum, at 0 K, with the film strained to the substrate. Each crystal was relaxed beforehand in r²SCAN+rVV10 in VASP. The learned potential PET-MAD ranked its faces and endings, and with D3 chose the arrangement, and but for a ferromagnet set the film's thinning and inner displacements and each slab's far face, which DFT holds as they are. r²SCAN+rVV10 in our DFT code (PAW, 480 eV, dipole correction) relaxed up to 6 Å on each side of the interface, and the same atoms of each slab alone, for up to three pairs of endings. The values are those of the pair with the highest work of separation less what its two cuts cost in the potential. Band edges are those of the unstrained bulk crystals in HSE06, plus any spin–orbit shift from r²SCAN in VASP, lined up by the atoms' potentials in each slab's middle, and followed to the interface along any field there.", "check_against_measurements": {"summary": "The barriers were compared with published measurements on 249 pairs, whatever face was measured and with a pair's two barriers related by its measured gap, and were 0.45 eV off for electrons and 0.53 for holes (root mean square), with the largest misses on wide gaps. Their differences between two substrates under one metal beat predicting none, though for electrons only narrowly without the gaps of over 5 eV, but those between two metals on one substrate didn't: they were 0.44 eV off against 0.38, though 70% of those measured at 0.2 eV or more had the right sign. The works were compared with those of 62 pairs, mostly from liquid drops on ceramics or glass and then raised by 28% (the median by which the solid metals' calculated surface energies exceed their liquids' measured surface tensions), and were 0.76 J/m² too high on average, most of all on nitrides, SiC and diamond, and their differences were worse than predicting none (1.04 against 0.54 J/m²). The dipole is unchecked. Where two metals' barriers were calculated to differ by 0.65 eV or more, the measured difference was typically a third of that, so a ranking of metals is the calculation's, and may not hold in real contacts. The 25 electron barriers that were calculated at 0.6 eV or less, with 1.5 eV or more for holes, were 0.5 eV too low on average. About a fifth of the library was added after this comparison: most of its magnets, ordered alloys and semimetals, every crystal of over 24 atoms, and those with Pr, Nd or a noble gas. Eleven electron barriers with those metals, seven of them Cr's, were then 0.77 eV off, or 0.43 without Cr on BN, which was 2.2 eV too low. Three more were stopped unfinished.", "properties": {"electron barrier": {"bar": "missed, with an error in a change of substrate of 0.63 eV, against a bar of 0.40 and 1.31 for predicting no change", "least_change_taken_as_resolved": "0.65 eV"}, "hole barrier": {"bar": "missed, with an error in a change of substrate of 0.80 eV, against a bar of 0.40 and 1.71 for predicting no change", "least_change_taken_as_resolved": "0.8 eV"}}, "failed": {"a barrier's change between two metals on one substrate": "an error of 0.44 eV, against a bar of 0.40 and 0.38 for predicting no change", "work of separation": "an error in a change of 1.04 J/m², against a bar of 0.45 and 0.54 for predicting no change"}}, "known_limit": "Against measurements of liquid metals on crystals with a gap, this method's works of separation did worse than predicting no change. They are those of ideal, clean faces, and can be many times the measured ones, above all on diamond, SiC and nitrides.", "warnings": ["Nothing tests whether the two crystals would react, or whether this interface could be grown. Other faces, endings or oxygen contents can give very different values."], "substrate": {"formula": "HfO2", "space_group": "Pca2_1", "lattice_lengths_A": [5.223, 5.015, 5.037], "face": "(210)", "cells_in_the_ending": 1, "outer_planes_before_relaxing": "HfO, HfO at 0.3 Å, O₃ at 0.7 Å, O₂ at 1.1 Å", "hse06_gap_eV": 6.04, "spin_orbit_coupling_included": true, "bare_ionisation_energy_eV": 7.77, "bare_electron_affinity_eV": 1.72}, "film": {"formula": "NbPd3", "space_group": "I4/mmm", "lattice_lengths_A": [3.896, 3.896, 7.995], "face": "(112)", "cells_in_the_ending": 1, "outer_planes_before_relaxing": "NbPd₃, NbPd₃ at 2.3 Å", "bare_work_function_eV": 4.85}, "fit": "2 cells of NbPd₃(112) on 1 of HfO₂(210), with [11-1] along [001], in 57.0 Å² and 144 atoms; the film is strained by +3.8% and +2.6% in the plane and −2.1% along its normal", "values": {"electron_barrier_eV": 2.23, "hole_barrier_eV": 3.81, "work_of_separation_J_per_m2": 2.23, "shortest_distance_across_A": 1.94, "interface_dipole_eV": 0.9}, "standard_errors": {}, "definitions": {"electron_barrier_eV": "The substrate's conduction edge less the Fermi level.", "hole_barrier_eV": "The Fermi level less the substrate's valence edge.", "work_of_separation_J_per_m2": "The energy to part the interface into two relaxed slabs, with the film still strained.", "shortest_distance_across_A": "The shortest distance between an atom of the substrate and one of the film.", "interface_dipole_eV": "How far joining raises the film's levels against the substrate's, from where a common vacuum level puts them."}, "search": ["the learned potential PET-MAD, with D3's dispersion, relaxed 32 placings, and has a work of separation of 2.32 J/m² for this one", "HfO₂ ends, before relaxing and in one cell of its face, in HfO, HfO at 0.3 Å, O₃ at 0.7 Å, O₂ at 1.1 Å", "NbPd₃ ends, before relaxing and in one cell of its face, in NbPd₃, NbPd₃ at 2.3 Å"], "other_endings": [], "bonding": "shortest distance across 1.94 Å (Nb–O, the film's atom first); contacts within 1.17 times their covalent radii and 0.7 Å of both atoms' shortest: Nb–O 3.5 per nm² at 1.94 Å, Pd–Hf 8.8 per nm² at 2.64–3.60 Å", "structure": {"cell_A": [[5.037, 0.0, 0.0], [0.0, 11.308, 0.0], [0.0, 0.0, 44.8]], "symbols": "O Hf Hf O O O O O O Hf Hf O O Hf Hf O O O O O O Hf Hf O O Hf Hf O O O O O O Hf Hf O O Hf Hf O O O O O O Hf Hf O O Hf Hf O O O O O O Hf Hf O O Hf Hf O O O O O O Hf Hf O O Hf Hf O O O O O O Hf Hf O O Hf Hf O O O O O O Hf Hf O Nb Pd Pd Pd Nb Pd Pd Pd Nb Pd Pd Pd Nb Pd Pd Pd Nb Pd Pd Pd Nb Pd Pd Pd Nb Pd Pd Pd Nb Pd Pd Pd Nb Pd Pd Pd Nb Pd Pd Pd Nb Pd Pd Pd Nb Pd Pd Pd", "substrate_atoms": 96, "positions_from_the_learned_potential_A": [[0.89, 6.33, 6.88], [2.06, 5.0, 7.71], [0.14, 10.59, 7.55], [1.14, 0.82, 6.88], [1.35, 8.99, 7.66], [3.92, 8.88, 7.82], [0.92, 3.38, 7.85], [3.43, 3.36, 7.93], [3.42, 0.03, 8.24], [2.26, 1.74, 8.27], [0.12, 7.4, 8.39], [3.45, 6.15, 8.6], [0.9, 10.84, 9.36], [2.62, 9.5, 9.26], [4.83, 3.63, 9.54], [0.98, 5.5, 9.4], [1.15, 2.04, 9.97], [3.68, 1.97, 10.17], [1.32, 8.01, 10.09], [3.85, 7.97, 10.28], [3.19, 4.41, 10.59], [2.59, 6.34, 10.62], [4.98, 0.49, 10.94], [3.27, 10.61, 10.89], [0.64, 3.85, 11.61], [2.44, 2.75, 11.68], [0.01, 8.21, 11.96], [0.72, 10.09, 11.97], [1.26, 6.49, 12.28], [3.78, 6.42, 12.42], [1.26, 1.2, 12.46], [3.78, 1.12, 12.61], [3.21, 8.82, 12.88], [2.52, 10.73, 12.91], [0.0, 4.92, 13.21], [3.21, 3.81, 13.22], [0.69, 8.25, 13.98], [2.52, 7.14, 13.99], [0.0, 1.33, 14.29], [0.69, 3.24, 14.31], [1.26, 10.94, 14.59], [3.78, 10.86, 14.73], [1.26, 5.64, 14.78], [3.78, 5.57, 14.92], [3.21, 1.96, 15.2], [2.52, 3.87, 15.23], [0.0, 9.37, 15.53], [3.21, 8.26, 15.54], [0.69, 1.39, 16.3], [2.52, 0.28, 16.3], [0.0, 5.78, 16.6], [0.69, 7.69, 16.63], [1.26, 4.08, 16.91], [3.78, 4.0, 17.05], [1.26, 10.09, 17.1], [3.78, 10.02, 17.24], [3.21, 6.41, 17.52], [2.52, 8.32, 17.54], [0.0, 2.51, 17.84], [3.21, 1.4, 17.85], [0.69, 5.84, 18.61], [2.52, 4.73, 18.62], [0.0, 10.23, 18.92], [0.69, 0.83, 18.95], [1.26, 8.53, 19.22], [3.78, 8.45, 19.37], [1.26, 3.23, 19.41], [3.78, 3.16, 19.6], [3.25, 10.87, 19.9], [2.52, 1.45, 19.84], [5.01, 6.92, 20.14], [3.21, 5.78, 20.23], [0.75, 10.33, 20.96], [2.49, 9.17, 20.9], [0.04, 3.36, 21.22], [0.73, 5.25, 21.25], [1.3, 1.73, 21.54], [3.81, 1.61, 21.69], [1.2, 7.69, 21.7], [3.71, 7.59, 21.85], [3.48, 4.1, 22.47], [2.43, 5.94, 22.26], [5.03, 0.11, 22.52], [3.34, 10.08, 22.56], [0.91, 3.51, 23.29], [2.58, 2.26, 23.28], [4.88, 7.86, 23.49], [0.79, 9.65, 23.66], [1.05, 6.3, 23.85], [3.58, 6.23, 24.0], [1.3, 0.8, 23.91], [3.78, 0.73, 24.14], [3.56, 8.74, 24.99], [2.48, 10.5, 24.41], [4.83, 4.73, 24.39], [3.37, 3.27, 24.97], [0.36, 5.82, 37.7], [0.32, 2.98, 37.92], [2.75, 7.23, 37.87], [2.75, 4.4, 37.87], [1.88, 8.64, 35.77], [1.94, 5.81, 35.67], [4.43, 4.41, 35.67], [4.43, 7.22, 35.67], [3.53, 5.81, 33.47], [3.53, 8.64, 33.47], [1.01, 7.23, 33.47], [1.01, 4.39, 33.47], [0.06, 8.65, 31.29], [0.08, 5.81, 31.27], [2.58, 4.41, 31.27], [2.6, 7.22, 31.26], [1.73, 5.83, 29.02], [1.67, 8.63, 29.06], [4.22, 7.24, 29.07], [4.18, 4.39, 29.07], [3.3, 8.57, 26.89], [3.24, 5.86, 26.82], [0.76, 4.38, 26.89], [0.82, 7.18, 26.87], [0.36, 0.16, 37.7], [0.32, 8.64, 37.92], [2.75, 1.58, 37.87], [2.75, 10.05, 37.87], [1.88, 2.99, 35.77], [1.94, 0.16, 35.67], [4.43, 10.06, 35.67], [4.43, 1.56, 35.67], [3.53, 0.16, 33.47], [3.53, 2.98, 33.47], [1.01, 1.58, 33.47], [1.01, 10.04, 33.47], [0.06, 3.0, 31.3], [0.08, 0.16, 31.26], [2.6, 10.06, 31.25], [2.6, 1.56, 31.26], [1.75, 0.17, 28.96], [1.67, 2.99, 29.06], [4.25, 1.61, 29.07], [4.22, 10.04, 29.04], [3.24, 3.0, 26.86], [3.35, 0.23, 26.86], [0.92, 10.06, 26.86], [0.88, 1.55, 26.83]], "relaxed_positions_A": [[0.89, 6.33, 6.88], [2.06, 5.0, 7.71], [0.14, 10.59, 7.55], [1.14, 0.82, 6.88], [1.35, 8.99, 7.66], [3.92, 8.88, 7.82], [0.92, 3.38, 7.85], [3.43, 3.36, 7.93], [3.42, 0.03, 8.24], [2.26, 1.74, 8.27], [0.12, 7.4, 8.39], [3.45, 6.15, 8.6], [0.9, 10.84, 9.36], [2.62, 9.5, 9.26], [4.83, 3.63, 9.54], [0.98, 5.5, 9.4], [1.15, 2.04, 9.97], [3.68, 1.97, 10.17], [1.32, 8.01, 10.09], [3.85, 7.97, 10.28], [3.19, 4.41, 10.59], [2.59, 6.34, 10.62], [4.98, 0.49, 10.94], [3.27, 10.61, 10.89], [0.64, 3.85, 11.61], [2.44, 2.75, 11.68], [0.01, 8.21, 11.96], [0.72, 10.09, 11.97], [1.26, 6.49, 12.28], [3.78, 6.42, 12.42], [1.26, 1.2, 12.46], [3.78, 1.12, 12.61], [3.21, 8.82, 12.88], [2.52, 10.73, 12.91], [0.0, 4.92, 13.21], [3.21, 3.81, 13.22], [0.69, 8.25, 13.98], [2.52, 7.14, 13.99], [0.0, 1.33, 14.29], [0.69, 3.24, 14.31], [1.26, 10.94, 14.59], [3.78, 10.86, 14.73], [1.26, 5.64, 14.78], [3.78, 5.57, 14.92], [3.21, 1.96, 15.2], [2.52, 3.87, 15.23], [0.0, 9.37, 15.53], [3.21, 8.26, 15.54], [0.69, 1.39, 16.3], [2.52, 0.28, 16.3], [0.0, 5.78, 16.6], [0.69, 7.69, 16.63], [1.26, 4.08, 16.91], [3.78, 4.0, 17.05], [1.26, 10.09, 17.1], [3.78, 10.02, 17.24], [3.21, 6.41, 17.52], [2.52, 8.32, 17.54], [0.0, 2.51, 17.84], [3.21, 1.4, 17.85], [0.69, 5.84, 18.61], [2.52, 4.73, 18.62], [0.0, 10.23, 18.92], [0.69, 0.83, 18.95], [1.26, 8.53, 19.22], [3.78, 8.45, 19.37], [1.26, 3.23, 19.41], [3.78, 3.16, 19.58], [3.23, 10.86, 19.87], [2.52, 1.46, 19.86], [5.01, 6.92, 20.15], [3.19, 5.81, 20.2], [0.74, 10.32, 20.94], [2.49, 9.17, 20.92], [0.03, 3.36, 21.24], [0.7, 5.25, 21.26], [1.3, 1.73, 21.54], [3.81, 1.58, 21.68], [1.2, 7.69, 21.69], [3.72, 7.57, 21.86], [3.37, 4.05, 22.34], [2.44, 5.92, 22.26], [5.03, 0.09, 22.54], [3.35, 10.06, 22.56], [0.86, 3.5, 23.3], [2.59, 2.27, 23.29], [4.87, 7.86, 23.5], [0.8, 9.64, 23.65], [1.09, 6.32, 23.85], [3.63, 6.17, 23.98], [1.31, 0.8, 23.89], [3.78, 0.72, 24.12], [3.57, 8.73, 24.97], [2.47, 10.51, 24.44], [4.92, 4.74, 24.5], [3.43, 3.27, 24.95], [0.33, 5.79, 37.72], [0.29, 2.96, 37.94], [2.73, 7.21, 37.89], [2.73, 4.37, 37.89], [1.86, 8.62, 35.79], [1.91, 5.79, 35.69], [4.4, 4.39, 35.69], [4.4, 7.19, 35.69], [3.5, 5.79, 33.48], [3.5, 8.62, 33.48], [0.98, 7.21, 33.48], [0.98, 4.37, 33.48], [0.06, 8.63, 31.31], [0.07, 5.78, 31.3], [2.57, 4.38, 31.29], [2.59, 7.19, 31.28], [1.73, 5.8, 29.07], [1.67, 8.6, 29.09], [4.21, 7.21, 29.09], [4.16, 4.37, 29.09], [3.32, 8.55, 26.89], [3.21, 5.83, 26.86], [0.78, 4.35, 26.95], [0.81, 7.16, 26.9], [0.33, 0.14, 37.72], [0.29, 8.61, 37.94], [2.73, 1.56, 37.89], [2.73, 10.03, 37.89], [1.86, 2.96, 35.79], [1.91, 0.13, 35.69], [4.4, 10.04, 35.69], [4.4, 1.54, 35.69], [3.5, 0.14, 33.48], [3.5, 2.96, 33.48], [0.98, 1.56, 33.48], [0.98, 10.02, 33.48], [0.06, 2.96, 31.3], [0.07, 0.13, 31.27], [2.59, 10.04, 31.27], [2.59, 1.53, 31.28], [1.75, 0.14, 29.01], [1.66, 2.96, 29.11], [4.22, 1.58, 29.07], [4.21, 10.01, 29.04], [3.24, 2.99, 26.86], [3.33, 0.19, 26.87], [0.91, 10.03, 26.87], [0.87, 1.52, 26.88]], "largest_force_eV_per_A": 0.07}, "run_times": ["structure search with the learned potential PET-MAD and D3 (144 atoms): 414 s on 16 vCPUs (AMD EPYC).", "r²SCAN+rVV10 potentials and edges of a bulk crystal in our DFT code (12 atoms): 10 s on 16 vCPUs (Intel Xeon).", "HSE06 band edges of a bulk crystal in our DFT code (12 atoms): 11 s on 16 vCPUs (AMD EPYC).", "r²SCAN+rVV10 relaxation of a slab in our DFT code, 3 runs (48 to 144 atoms): 34 to 1,319 s each on 16 vCPUs (AMD EPYC, Intel Xeon).", "r²SCAN+rVV10 single point of a slab in our DFT code, 3 runs (48 to 144 atoms): 34 to 750 s each on 16 vCPUs (AMD EPYC, Intel Xeon)."]}